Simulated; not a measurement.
{"property": "ideal shear strength", "host": "GaAs", "host_structure": "zinc-blende", "load": "shear on (1 1 1) along [1 1 -2]", "guest": "Mn on 1 of 8 Ga sites", "cell": "Ga7MnAs8", "series": ["The ideal strength of zinc-blende GaAs in shear on (1 1 1) along [1 1 -2], with a guest on 1 of 8 Ga sites", "The ideal strength of zinc-blende GaAs in shear on (1 1 1) along [1 1 -2], by its share of Mn on Ga sites"], "definition": "The crystal's (1 1 1) planes, whose normal is z, are sheared evenly towards [1 1 -2], which is x, with its atoms and the other five stresses relaxed. The guests form an ordered, neutral superlattice, whether or not so much would dissolve. Its planes of guests can set the peak, so a random solution's strength may be quite different. The ideal strength is the first peak of the true stress against the engineering strain, along a path that keeps the cell's periodicity and the symmetry that the load leaves. It is an upper bound for a crystal with no defects, and real ones usually fail far below it.", "method": "r²SCAN, PBEsol and RPBE each relaxed the crystal and followed its own path, in VASP 6.6.1 (a patched build), in a cell of 16 atoms with 216 k-points and Gaussian smearing of 0.1 eV. All values are from plane waves to 600 eV and the PAW datasets Ga_h, Mn_sv_GW and As_d. Stresses were corrected for the basis's Pulay stress. An optimiser of ours relaxed whatever the load's symmetry leaves free, until what was left should change the stress by about 1% or 0.02 GPa, though a point, even the peak, can be some 6% high where the crystal is about to give way. The highest point was then nudged, within that symmetry, and relaxed again more tightly. A fall of under 2% or 0.1 GPa isn't counted as a peak. The peak is the highest calculated point, so its strain can be off by half a step, and its stress can be about 2% low. HSE06 is a single point at r²SCAN's peak, on 8 k-points. Its stress is the slope of its energy along that path, with r²SCAN's change to the finer mesh added, so it only estimates its own peak. The runs had collinear spin, from a moment on the guest. With no load, the cell was also relaxed from a shake, which found nothing over 0.015 eV lower. It was then relaxed with each unlike bond of the guest pulled open by 1 Å, which found nothing over 0.01 eV lower. The pure host's path, on its own usual k-mesh, was tested near its highest stress, and further back if it was unstable there. The test took the phonons by finite displacements (Phonopy), at the 16 wavevectors of a supercell of 32 atoms with 64 k-points, and long waves in every direction from the elastic constants under that stress. It misses instabilities at other wavevectors, and any that has healed by that strain. Wavevectors are in the conventional cell's reciprocal vectors. Gaps are those on the k-mesh. There is no spin–orbit coupling, zero-point motion or temperature.", "known_errors": "Values of this sort haven't been checked against measurements. In a sample of cases, a finer k-mesh with less smearing moved most peaks by under 1%, but several metals' by up to 7%. Where a curve pauses, the mesh can also decide whether that pause counts as the first peak, and so change the value severalfold. Single points in a second code, our DFT code, on the same structures gave most peak stresses within 2%, and all over 1 GPa within 6%. Where PBEsol's peak was estimated in the same way as HSE06's, as a test, it missed that functional's own by 1% at the median, but by over 10% in a few cases. With free carriers the first slope is less certain than the peak. On the finer mesh with less smearing it rose by 6% with B in Si, though it didn't move with Si in AlN.", "doubts": ["Some of these results are doubtful; see the notes after them."], "peak_stress_GPa": {"r2SCAN": 5.44, "PBEsol": 4.14, "RPBE": 4.56, "HSE06": 5.78}, "agreement": "The methods span 1.64 GPa, or 33% of their mean size.", "strain_at_the_peak_percent": {"r2SCAN": 33.3, "PBEsol": 28.0, "RPBE": 31.5}, "how_the_path_ends": {"r2SCAN, PBEsol and RPBE": "The stress passes through a smooth peak."}, "earlier_instability": "Whether a distortion that the path forbids sets in earlier wasn't tested. In r²SCAN, in the pure host, no tested phonon or long wave is clearly unstable at a strain of 28.0%, where the stress is 97% of its highest.", "pure_host_peak_stress_on_the_same_k_points_GPa": {"r2SCAN": 6.35, "PBEsol": 5.04, "RPBE": 5.3}, "change_from_the_pure_host_percent": {"r2SCAN": -14.3, "PBEsol": -17.9, "RPBE": -13.9}, "agreement_on_the_change": "The methods agree on the sign. They span 4 percentage points, or 26% of their mean size.", "unstrained_crystal": {"space_group": "F-43m (216)", "conventional_cell_to_which_the_indices_refer_as_a_mean_over_the_supercell": {"r2SCAN": {"a_ang": 5.678}, "PBEsol": {"a_ang": 5.654}, "RPBE": {"a_ang": 5.803}}, "volume_that_the_guest_adds_good_to_about_1_r2SCAN_ang3": 1.6, "guest_moment_r2SCAN_muB": 3.85, "structure_r2SCAN": {"cell_ang": [[-2.318, 4.015, 6.557], [-2.318, -4.015, 6.557], [4.636, 0.0, 6.557]], "atoms_ang": ["As 0.000 0.000 2.461", "Ga 2.311 0.000 3.283", "As 2.316 0.000 5.736", "Ga -1.156 -2.002 3.283", "As -1.158 -2.006 5.736", "Ga 1.156 -2.002 6.552", "As 1.160 -2.008 9.015", "Ga -1.156 2.002 3.283", "As -1.158 2.006 5.736", "Ga 1.156 2.002 6.552", "As 1.160 2.008 9.015", "Ga -2.311 0.000 6.552", "As -2.319 0.000 9.015", "Ga 0.000 0.000 9.835", "As 0.000 0.000 12.295", "Mn 0.000 0.000 0.000"]}}, "path_r2SCAN": {"columns": ["strain_percent", "stress_GPa", "energy_meV_per_atom", "volume_change_percent", "strain_along_z_percent", "the_Ga–As_bond_that_stretches_most_ang", "gap_eV", "moment_muB_per_cell"], "rows": ["0.0 | 0.0 | 0.0 | 0.0 | 0.0 | 2.463 | 0.0 | 4.0", "1.4 | 0.41 | 0.4 | 0.0 | 0.0 | 2.463 | 0.0 | 4.0", "3.5 | 0.96 | 2.5 | 0.0 | 0.0 | 2.464 | 0.0 | 4.0", "7.0 | 1.8 | 9.5 | -0.1 | 0.0 | 2.467 | 0.0 | 4.0", "10.5 | 2.56 | 20.6 | -0.3 | 0.0 | 2.472 | 0.0 | 4.01", "14.0 | 3.27 | 35.5 | -0.5 | -0.1 | 2.478 | 0.0 | 4.01", "17.5 | 3.89 | 54.0 | -0.8 | -0.1 | 2.487 | 0.0 | 4.03", "21.0 | 4.42 | 75.5 | -1.2 | -0.3 | 2.498 | 0.0 | 4.06", "24.5 | 4.84 | 99.6 | -1.7 | -0.4 | 2.511 | 0.0 | 4.09", "28.0 | 5.19 | 125.6 | -2.2 | -0.6 | 2.527 | 0.0 | 4.1", "31.5 | 5.42 | 153.2 | -2.9 | -0.8 | 2.546 | 0.0 | 4.1", "33.3 | 5.44 | 167.9 | -3.4 | -0.9 | 2.562 | 0.0 | 4.09", "35.0 | 5.43 | 181.3 | -3.9 | -1.0 | 2.572 | 0.0 | 4.08", "35.9 | 5.37 | 188.2 | -4.2 | -1.0 | 2.586 | 0.0 | 4.08", "36.8 | 5.21 | 194.6 | -4.6 | -1.0 | 2.605 | 0.0 | 4.06", "38.5 | 5.09 | 207.5 | -5.3 | -1.0 | 2.629 | 0.0 | 4.03"]}, "path_PBEsol_strain_percent_and_stress_GPa": "0.0 0.0; 1.4 0.36; 3.5 0.87; 7.0 1.63; 10.5 2.3; 14.0 2.9; 17.5 3.43; 21.0 3.83; 24.5 4.08; 28.0 4.14; 28.9 4.12; 29.8 3.96; 31.5 3.27", "path_RPBE_strain_percent_and_stress_GPa": "0.0 0.0; 1.4 0.34; 3.5 0.82; 7.0 1.56; 10.5 2.24; 14.0 2.85; 17.5 3.38; 21.0 3.82; 24.5 4.18; 28.0 4.42; 31.5 4.56; 35.0 4.54; 38.5 3.89", "at_the_highest_stress_r2SCAN": {"space_group": "Cm (8)", "stresses_xx_yy_zz_yz_xz_xy_GPa_tension_positive": [-0.01, -0.01, 0.01, 0.0, 5.44, 0.0], "bonds_in_the_cell_with_their_lengths_unstrained_and_here_ang": ["6 Ga–As: 2.46 to 2.56", "4 Ga–As: 2.45 to 2.53", "2 Mn–As: 2.46 to 2.52", "1 Ga–As: 2.46 to 2.52", "1 Ga–As: 2.46 to 2.51", "2 Mn–As: 2.46 to 2.48", "4 Ga–As: 2.45 to 2.46", "2 more sets", "2 Ga–As: 2.46 to 2.45", "4 Ga–As: 2.46 to 2.44", "2 Ga–As: 2.45 to 2.40"], "structure": {"cell_ang": [[0.02, 4.189, 6.5], [0.02, -4.189, 6.5], [6.518, 0.0, 6.5]], "atoms_ang": ["As 0.969 0.000 2.461", "Ga 3.305 0.000 3.203", "As 4.056 0.000 5.537", "Ga 0.042 -2.100 3.336", "As 0.754 -2.142 5.764", "Ga 3.184 -2.099 6.468", "As 4.210 -2.074 8.816", "Ga 0.042 2.100 3.336", "As 0.754 2.142 5.764", "Ga 3.184 2.099 6.468", "As 4.210 2.074 8.816", "Ga -0.003 0.000 6.525", "As 0.917 0.000 8.912", "Ga 3.292 0.000 9.737", "As 4.124 0.000 12.111", "Mn -0.250 0.000 0.252"]}}, "gaps_there_on_HSE06's_mesh_eV": {"HSE06": 0.0, "r2SCAN": 0.0}, "notes_on_the_results": {"doubts": ["HSE06's estimate is rough, since on its coarser k-mesh the same estimate of r²SCAN's own stress is 14% off."]}, "run_times": ["r²SCAN relaxation of the crystal, in VASP, 2 runs (2 atoms): 92 to 220 s each on 16 vCPUs (AMD EPYC).", "r²SCAN relaxations of the crystal with its guest, in VASP (16 atoms): 3,648 s on 32 vCPUs (AMD EPYC).", "r²SCAN relaxation of the crystal, in VASP (16 atoms): 7,065 s on 32 vCPUs (Intel Xeon).", "r²SCAN relaxations along the path, in VASP, 16 runs (16 atoms): 2,920 to 6,870 s each on 32 vCPUs (AMD EPYC, Intel Xeon).", "r²SCAN relaxations along the path, in VASP, 9 runs (2 atoms): 674 to 1,684 s each on 16 vCPUs (AMD EPYC).", "r²SCAN phonons and stiffness of the unstrained crystal, in VASP (32 atoms): 3,883 s on 32 vCPUs (AMD EPYC).", "r²SCAN phonons and stiffness of the strained crystal, in VASP (32 atoms): 16,834 s on 32 vCPUs (AMD EPYC).", "HSE06 single point at the peak, in VASP (16 atoms): 8,201 s on 32 vCPUs (Intel Xeon).", "r²SCAN single point at the peak, in VASP (16 atoms): 445 s on 32 vCPUs (AMD EPYC).", "PBEsol relaxation of the crystal, in VASP (16 atoms): 685 s on 32 vCPUs (AMD EPYC).", "PBEsol relaxations along the path, in VASP, 9 runs (16 atoms): 1,459 to 3,966 s each on 32 vCPUs (AMD EPYC, Intel Xeon).", "PBEsol relaxation of the crystal, in VASP (2 atoms): 13 s on 16 vCPUs (AMD EPYC).", "PBEsol relaxations along the path, in VASP (2 atoms): 571 s on 16 vCPUs (AMD EPYC).", "RPBE relaxation of the crystal, in VASP (16 atoms): 685 s on 32 vCPUs (AMD EPYC).", "RPBE relaxations along the path, in VASP, 10 runs (16 atoms): 1,310 to 4,512 s each on 32 vCPUs (AMD EPYC, Intel Xeon).", "RPBE relaxation of the crystal, in VASP (2 atoms): 30 s on 16 vCPUs (AMD EPYC).", "RPBE relaxations along the path, in VASP (2 atoms): 781 s on 16 vCPUs (AMD EPYC)."]}